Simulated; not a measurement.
{"series": "Single impacts of Ar at 25 eV on Si(110), with one H on each top Si atom, along the normal", "what_changes": "the aim", "about": "These values are gathered from the members' own records, and the series may have further members that aren't given here. A pair of members is compared in the methods that have both. The methods disagree on it if two put it in opposite orders, each by more than any stated margin, and it's otherwise too close to tell if one is within that margin. Signs are counted likewise. A percentage is null where the mean size is within the margin. Agreement between methods doesn't show that they're right.", "quantities": [{"quantity": "the share of its energy that the projectile takes away, in %", "methods_and_checks": ["Each value is from one trajectory of a neutral atom into a slab at rest, by Born–Oppenheimer dynamics in VASP in the functional that is named. It hasn't been checked against measurements. The periodic cells are small, which can change what leaves and the damage. Such cells were tested against much larger ones with Ar, on a learned potential. Where either cell lost an atom off its top, both lost as many in about 70%. The counts of broken bonds differed by 28% of their mean. Bonds are judged by distance."], "members": [{"member": "a point 0.1 Å from the highest Si atom", "note": "In r²SCAN: The Ar is reflected, and keeps 0.79 eV (3.2% of its energy). Nothing else leaves within 381 fs. Once relaxed, atoms of the slab that have moved by over 1 Å: 4 Si and 3 H (the deepest began 1.9 Å beneath the host's top), of which 3 took a like atom's place (1 with no change of bonds, as when a group turns). The furthest move is 5.91 Å. Bonds between its remaining atoms that are broken: 6 Si–Si and 1 Si–H. New ones: 7 Si–Si and 1 Si–H (1.49 to 2.62 Å).", "r²SCAN": 3.2}, {"member": "point 1 of an evenly scattered sequence", "note": "In r²SCAN: The Ar is reflected, and keeps 1.97 eV (7.9% of its energy). Nothing else leaves within 435 fs. Once relaxed, atoms of the slab that have moved by over 1 Å: 1 Si and 2 H (the deepest began level with the host's top). The furthest move is 2.18 Å. Bonds between its remaining atoms that are broken: 1 Si–H and 1 Si–Si. New ones: 4 Si–Si and 1 Si–H (1.48 to 2.67 Å).", "r²SCAN": 7.9}]}, {"quantity": "the projectile's greatest depth beneath the host's highest atom, in Å", "methods_and_checks": ["Each value is from one trajectory of a neutral atom into a slab at rest, by Born–Oppenheimer dynamics in VASP in the functional that is named. It hasn't been checked against measurements."], "members": [{"member": "a point 0.1 Å from the highest Si atom", "r²SCAN": -0.91}, {"member": "point 1 of an evenly scattered sequence", "r²SCAN": 1.16}]}, {"quantity": "the greatest kinetic energy of any of the slab's atoms, in eV", "methods_and_checks": ["Each value is from one trajectory of a neutral atom into a slab at rest, by Born–Oppenheimer dynamics in VASP in the functional that is named. It hasn't been checked against measurements."], "members": [{"member": "a point 0.1 Å from the highest Si atom", "r²SCAN": 11.55}, {"member": "point 1 of an evenly scattered sequence", "r²SCAN": 3.4}]}, {"quantity": "the potential energy at the step with the greatest force on the projectile, in eV", "methods_and_checks": ["Single points in VASP on structures from one r²SCAN trajectory for each member, counted from the slab at rest and the projectile far away. All the methods share those structures, and what an impact leaves is partly chance, so their agreement doesn't make a jump between members a trend. No such energy has been checked against a measurement."], "members": [{"member": "a point 0.1 Å from the highest Si atom", "r²SCAN": 12.69, "r²SCAN+rVV10": 12.53, "PBEsol": 11.93, "RPBE": 13.08}, {"member": "point 1 of an evenly scattered sequence", "r²SCAN": 15.15, "r²SCAN+rVV10": 14.9, "PBEsol": 13.64, "RPBE": 15.41}], "agreement": {"margin": 0.2, "all methods": {"on_each_member's_sign": {"agree": 2, "disagree": 0}, "on_each_pair's_order": {"agree": 1, "disagree": 0}}, "r²SCAN+rVV10 against r²SCAN": {"on_each_member's_sign": {"agree": 2, "disagree": 0}, "on_each_pair's_order": {"agree": 1, "disagree": 0}, "mean_difference": -0.205, "mean_absolute_difference_as_percent_of_the_mean_size": 1.5, "mean_absolute_difference_in_changes_between_members_as_percent_of_their_mean_size": 3.7}, "PBEsol against r²SCAN": {"on_each_member's_sign": {"agree": 2, "disagree": 0}, "on_each_pair's_order": {"agree": 1, "disagree": 0}, "mean_difference": -1.13, "mean_absolute_difference_as_percent_of_the_mean_size": 8.2, "mean_absolute_difference_in_changes_between_members_as_percent_of_their_mean_size": 30.5}, "RPBE against r²SCAN": {"on_each_member's_sign": {"agree": 2, "disagree": 0}, "on_each_pair's_order": {"agree": 1, "disagree": 0}, "mean_difference": 0.325, "mean_absolute_difference_as_percent_of_the_mean_size": 2.3, "mean_absolute_difference_in_changes_between_members_as_percent_of_their_mean_size": 5.3}}}, {"quantity": "the lasting energy of the relaxed slab and of all that left it, in eV", "methods_and_checks": ["Single points in VASP on structures from one r²SCAN trajectory for each member, counted from the slab at rest and the projectile far away. All the methods share those structures, and what an impact leaves is partly chance, so their agreement doesn't make a jump between members a trend. No such energy has been checked against a measurement. The periodic cells are small, which can change what leaves and the damage. Such cells were tested against much larger ones with Ar, on a learned potential. Where either cell lost an atom off its top, both lost as many in about 70%. The counts of broken bonds differed by 28% of their mean. Bonds are judged by distance."], "members": [{"member": "a point 0.1 Å from the highest Si atom", "note": "One k-point couples the damage to its periodic images, so each method's value includes +0.03 eV, by which a shifted 2×2 mesh changes r²SCAN's on the same structures.", "r²SCAN": 4.61, "r²SCAN+rVV10": 4.58, "PBEsol": 3.88, "RPBE": 4.13}, {"member": "point 1 of an evenly scattered sequence", "note": "One k-point couples the damage to its periodic images, so each method's value includes +0.04 eV, by which a shifted 2×2 mesh changes r²SCAN's on the same structures.", "r²SCAN": 4.03, "r²SCAN+rVV10": 4.0, "PBEsol": 3.31, "RPBE": 3.64}], "agreement": {"margin": 0.3, "all methods": {"on_each_member's_sign": {"agree": 2, "disagree": 0}, "on_each_pair's_order": {"agree": 1, "disagree": 0}}, "r²SCAN+rVV10 against r²SCAN": {"on_each_member's_sign": {"agree": 2, "disagree": 0}, "on_each_pair's_order": {"agree": 1, "disagree": 0}, "mean_difference": -0.03, "mean_absolute_difference_as_percent_of_the_mean_size": 0.7, "mean_absolute_difference_in_changes_between_members_as_percent_of_their_mean_size": 0.0}, "PBEsol against r²SCAN": {"on_each_member's_sign": {"agree": 2, "disagree": 0}, "on_each_pair's_order": {"agree": 1, "disagree": 0}, "mean_difference": -0.725, "mean_absolute_difference_as_percent_of_the_mean_size": 16.8, "mean_absolute_difference_in_changes_between_members_as_percent_of_their_mean_size": 1.7}, "RPBE against r²SCAN": {"on_each_member's_sign": {"agree": 2, "disagree": 0}, "on_each_pair's_order": {"agree": 1, "disagree": 0}, "mean_difference": -0.435, "mean_absolute_difference_as_percent_of_the_mean_size": 10.1, "mean_absolute_difference_in_changes_between_members_as_percent_of_their_mean_size": 15.5}}}]}